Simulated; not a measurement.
{"series": "Thermal ALD on Pt(111) from Pt(CH3)2(cod)", "what_changes": "the co-reactant", "about": "These values are gathered from the members' own records, and the series may have further members that aren't given here. A pair of members is compared in the methods that have both. The methods disagree on it if two put it in opposite orders, each by more than any stated margin, and it's otherwise too close to tell if one is within that margin. Signs are counted likewise. A percentage is null where the mean size is within the margin. Agreement between methods doesn't show that they're right.", "quantities": [{"quantity": "the lowest temperature at which the film grows, limited or not, in K", "methods_and_checks": ["Our own mean-field simulations of thermal ALD on one face of the film, every 25 °C from 50 to 650 °C, with rate constants from plane-wave DFT: rev-vdW-DF2's structures and vibrations, and each functional's single points. Doses are 10 Pa of the precursor for 2 s and 100 Pa of each co-reactant for 10 s. optB88-vdW is close kin to rev-vdW-DF2, and RPBE has no dispersion, which can give a molecule a false barrier to landing. The model has only the film's own surface and buries free carbon only where a quantity says so, so it can miss the decomposition that ends a real window. It assumes that by-products never return, so that an uphill cycle can run, that a dose of Si or B limits itself, and that just one layer of a compound film can react in a cycle, and mixes freely. It also assumes that H and a co-reactant's own species don't crowd the precursor's, though in DFT's layers they do. Many windows rest on that, so a note gives rev-vdW-DF2's value with shared crowding where it differs. Each cycle has its own list of steps, whose choice can change a carbon-bearing precursor's growth hundreds of times, and decide whether there is any. A full layer can jam, since a step's products need their whole size in it, which can give a false lack of growth. Growth can be very sensitive to those sizes: making one residue 7% smaller cut one cycle's a hundredfold, and giving fragments that differ only in H their own sizes, in place of one, moved some onsets by over 200 K, in several functionals alike. Growth counts as the film's where it's near its composition, the precursor doesn't go on depositing with its residues, and no one foreign solid stays favoured, with over one atom a nm² of its foreign elements on the face, through all the doses (in unlimited growth, the precursor's) of the last cycle, or of most of the last ones where they swing. One usually is after some dose, so a real film may be impure. Growth doesn't count as self-limited where a longer dose of the precursor, or of a co-reactant with Al or Zn, was found to raise the deposit steeply, to several layers. All four functionals put every checked deposition from a halide, a carbonyl or RuO4 too far uphill, by about half of its enthalpy's mean size, so a lack of growth, or etching, may be false even where they agree. This model missed our pass mark against published processes (70% of each outcome right, and temperatures within 50 K, better than guessing their median and 75% in order). So did an earlier version, whose cases guided its changes. It ran at its own doses, on flat faces, and is fitted to no case, but wasn't built blind to any. Growth counted, self-limited or not, at any temperature that the paper tried, unless one foreign solid stayed favoured. The figures are rev-vdW-DF2's. Its new cases are too few for a pass. Of 6 processes that grew the metal, it grew it in 3, but all of those are just old cases with one more dose. In 6 that grew an oxide or a nitride, it grew no metal, but nothing else either. For 7 precursors, its temperatures of decomposition were a mean 219 K from the published ones (42% of the absolute temperature; +162 K with its sign), or 120 K (23%; +40 K) if their carbon can become graphite, against 85 K for guessing their median. Many of the published ones are only upper bounds, and one is disputed. On the old cases, which are no test of the changes, it grew the metal in 19 of the 24 that did (RPBE in 4, and rev-vdW-DF2 in 2 if every adsorbate crowds every other), and wrongly in 3 of the 11 that didn't. It was off by 78 K (16%; +58 K) in 18 lowest reported temperatures of growth, against 47 K for guessing, and by 267 K (50%; +255 K) in 8 of decomposition, or 126 K (24%; +37 K) with graphite, against 86 K. Temperatures outside 50 to 650 °C count as those ends, and without graphite 9 of the 15 precursors didn't decompose below 650 °C. Most of the processes that grew the metal burn the ligands of Ru, Rh or Ir, and none confirms the model's growth from a chloride, or of a silicide or an aluminide. The model also missed our pass mark on published processes for Co, Cu, Ni, Pt, W and four nitrides, with no silicide or aluminide among them. They were listed beforehand, but the model was then changed after runs on closely related cycles, and a few weren't calculated. In rev-vdW-DF2 it grew the metal in 13 of 15 that did (7 if every adsorbate crowds every other, and 4 in RPBE), though two of those were only a Cu precursor's own decomposition. The count stayed at 13 until more of nitrogen's steps were added, which made it 14, but that came after these results had been seen, so the gain is no test. It grew the metal in just 2 of 12 more that had been set aside as poorer tests. It grew a conducting nitride in 2 of 10 that did, and only from 450 °C. Of 28 that gave an oxide, another nitride or nothing, it wrongly grew the conductor in 11 (4 with that crowding), and nothing in 14. With O₂ or O₃ as the only co-reactant, all 12 processes of Co, Cu, Ni and W really gave oxides, but it gave the metal in 7. It was off by a mean 122 K (23% of the absolute temperature; +89 K with its sign) in 11 lowest reported temperatures of growth, most of all on the nitrides, against 79 K for guessing their median. In 11 temperatures of decomposition, many only bounds and none on Cu or Ni, it was off by 264 K (51%; +264 K), or 135 K (26%; +84 K) with graphite, against 66 K. Those figures count as 650 °C the 2 that didn't grow below that, and the 7 that didn't decompose (1 with graphite)."], "members": [{"member": "(CH3)2NNH2", "note": "None up to 923 K in rev-vdW-DF2, r²SCAN+rVV10, optB88-vdW and RPBE. With shared crowding, 848 K. The cycles already deposit from 848 K in rev-vdW-DF2 (solid C), 873 K in r²SCAN+rVV10 (solid C) and 823 K in optB88-vdW (solid C), and only the favouring of that solid keeps this from counting. How much of it would form wasn't calculated. As the precursor lands, a ligand already lets go of much of its hold on the metal, so its binding includes that, and its first barriers aren't those of the whole molecule. Whether a search finds such a form is partly chance, and can make similar precursors' binding differ by over 2 eV. The precursor's carbon has no sink in the model's main runs, so any that stays shuts the face, and limits the growth by assumption. A lack of deposition by the precursor alone, or a window's upper end, is therefore no sign that it's stable. In the other limit, if its carbon can also become graphite with no barrier, which may be too easy, the precursor alone first goes on depositing at 450 °C in rev-vdW-DF2. Only bare C atoms and chains become graphite, so any other fragments can jam the face, and delay that by over 100 K."}, {"member": "(CH3)3CNH2", "note": "None up to 923 K in rev-vdW-DF2, r²SCAN+rVV10, optB88-vdW and RPBE. As the precursor lands, a ligand already lets go of much of its hold on the metal, so its binding includes that, and its first barriers aren't those of the whole molecule. Whether a search finds such a form is partly chance, and can make similar precursors' binding differ by over 2 eV. The precursor's carbon has no sink in the model's main runs, so any that stays shuts the face, and limits the growth by assumption. A lack of deposition by the precursor alone, or a window's upper end, is therefore no sign that it's stable. In the other limit, if its carbon can also become graphite with no barrier, which may be too easy, the precursor alone first goes on depositing at 450 °C in rev-vdW-DF2. Only bare C atoms and chains become graphite, so any other fragments can jam the face, and delay that by over 100 K."}, {"member": "CH3CH(CH3)OH", "note": "None up to 923 K in rev-vdW-DF2, r²SCAN+rVV10, optB88-vdW and RPBE. The cycles already deposit from 898 K in rev-vdW-DF2 (solid C) and 873 K in optB88-vdW (solid C), and only the favouring of that solid keeps this from counting. How much of it would form wasn't calculated. As the precursor lands, a ligand already lets go of much of its hold on the metal, so its binding includes that, and its first barriers aren't those of the whole molecule. Whether a search finds such a form is partly chance, and can make similar precursors' binding differ by over 2 eV. The precursor's carbon has no sink in the model's main runs, so any that stays shuts the face, and limits the growth by assumption. A lack of deposition by the precursor alone, or a window's upper end, is therefore no sign that it's stable. In the other limit, if its carbon can also become graphite with no barrier, which may be too easy, the precursor alone first goes on depositing at 450 °C in rev-vdW-DF2. Only bare C atoms and chains become graphite, so any other fragments can jam the face, and delay that by over 100 K."}, {"member": "CH3CH2I and then H2", "note": "None up to 923 K in RPBE. With shared crowding, 773 K. The cycles already deposit from 573 K in rev-vdW-DF2 (solid C) and 598 K in optB88-vdW (solid C), and only the favouring of that solid keeps this from counting. How much of it would form wasn't calculated. As the precursor lands, a ligand already lets go of much of its hold on the metal, so its binding includes that, and its first barriers aren't those of the whole molecule. Whether a search finds such a form is partly chance, and can make similar precursors' binding differ by over 2 eV. The precursor's carbon has no sink in the model's main runs, so any that stays shuts the face, and limits the growth by assumption. A lack of deposition by the precursor alone, or a window's upper end, is therefore no sign that it's stable. In the other limit, if its carbon can also become graphite with no barrier, which may be too easy, the precursor alone first goes on depositing at 450 °C in rev-vdW-DF2. Only bare C atoms and chains become graphite, so any other fragments can jam the face, and delay that by over 100 K.", "rev-vdW-DF2": 698.0, "r²SCAN+rVV10": 548.0, "optB88-vdW": 773.0}, {"member": "CH3CH2OH", "note": "None up to 923 K in rev-vdW-DF2, r²SCAN+rVV10, optB88-vdW and RPBE. The cycles already deposit from 873 K in optB88-vdW (solid C), and only the favouring of that solid keeps this from counting. How much of it would form wasn't calculated. As the precursor lands, a ligand already lets go of much of its hold on the metal, so its binding includes that, and its first barriers aren't those of the whole molecule. Whether a search finds such a form is partly chance, and can make similar precursors' binding differ by over 2 eV. The precursor's carbon has no sink in the model's main runs, so any that stays shuts the face, and limits the growth by assumption. A lack of deposition by the precursor alone, or a window's upper end, is therefore no sign that it's stable. In the other limit, if its carbon can also become graphite with no barrier, which may be too easy, the precursor alone first goes on depositing at 450 °C in rev-vdW-DF2. Only bare C atoms and chains become graphite, so any other fragments can jam the face, and delay that by over 100 K."}, {"member": "CH3OH", "note": "None up to 923 K in rev-vdW-DF2, r²SCAN+rVV10, optB88-vdW and RPBE. The cycles already deposit from 873 K in rev-vdW-DF2 (solid C) and 823 K in optB88-vdW (solid C), and only the favouring of that solid keeps this from counting. How much of it would form wasn't calculated. As the precursor lands, a ligand already lets go of much of its hold on the metal, so its binding includes that, and its first barriers aren't those of the whole molecule. Whether a search finds such a form is partly chance, and can make similar precursors' binding differ by over 2 eV. The precursor's carbon has no sink in the model's main runs, so any that stays shuts the face, and limits the growth by assumption. A lack of deposition by the precursor alone, or a window's upper end, is therefore no sign that it's stable. In the other limit, if its carbon can also become graphite with no barrier, which may be too easy, the precursor alone first goes on depositing at 450 °C in rev-vdW-DF2. Only bare C atoms and chains become graphite, so any other fragments can jam the face, and delay that by over 100 K."}, {"member": "H2", "note": "None up to 923 K in RPBE. With shared crowding, 723 K. The cycles already deposit from 573 K in rev-vdW-DF2 (solid C) and 598 K in optB88-vdW (solid C), and only the favouring of that solid keeps this from counting. How much of it would form wasn't calculated. As the precursor lands, a ligand already lets go of much of its hold on the metal, so its binding includes that, and its first barriers aren't those of the whole molecule. Whether a search finds such a form is partly chance, and can make similar precursors' binding differ by over 2 eV. The precursor's carbon has no sink in the model's main runs, so any that stays shuts the face, and limits the growth by assumption. A lack of deposition by the precursor alone, or a window's upper end, is therefore no sign that it's stable. In the other limit, if its carbon can also become graphite with no barrier, which may be too easy, the precursor alone first goes on depositing at 450 °C in rev-vdW-DF2. Only bare C atoms and chains become graphite, so any other fragments can jam the face, and delay that by over 100 K.", "rev-vdW-DF2": 698.0, "r²SCAN+rVV10": 548.0, "optB88-vdW": 748.0}, {"member": "H2O", "note": "None up to 923 K in RPBE. With shared crowding, none. The cycles already deposit from 623 K in rev-vdW-DF2 (solid C), 648 K in r²SCAN+rVV10 (solid C) and 673 K in optB88-vdW (solid C), and only the favouring of that solid keeps this from counting. How much of it would form wasn't calculated. As the precursor lands, a ligand already lets go of much of its hold on the metal, so its binding includes that, and its first barriers aren't those of the whole molecule. Whether a search finds such a form is partly chance, and can make similar precursors' binding differ by over 2 eV. The precursor's carbon has no sink in the model's main runs, so any that stays shuts the face, and limits the growth by assumption. A lack of deposition by the precursor alone, or a window's upper end, is therefore no sign that it's stable. In the other limit, if its carbon can also become graphite with no barrier, which may be too easy, the precursor alone first goes on depositing at 450 °C in rev-vdW-DF2. Only bare C atoms and chains become graphite, so any other fragments can jam the face, and delay that by over 100 K.", "rev-vdW-DF2": 723.0, "r²SCAN+rVV10": 698.0, "optB88-vdW": 723.0}, {"member": "H2O2", "note": "None up to 923 K in RPBE. With shared crowding, 523 K. The cycles already deposit from 448 K in rev-vdW-DF2 (solid C), 448 K in r²SCAN+rVV10 (solid C) and 448 K in optB88-vdW (solid C), and only the favouring of that solid keeps this from counting. How much of it would form wasn't calculated. At 325 °C rev-vdW-DF2 favours solid C after Pt(CH3)2(cod), by 1.04 eV an atom; and Pt3O4 after H2O2, by 0.24 eV an atom. The model keeps such atoms on top, for another dose to remove, so a real film may be less pure, or that solid. As the precursor lands, a ligand already lets go of much of its hold on the metal, so its binding includes that, and its first barriers aren't those of the whole molecule. Whether a search finds such a form is partly chance, and can make similar precursors' binding differ by over 2 eV. The precursor's carbon has no sink in the model's main runs, so any that stays shuts the face, and limits the growth by assumption. A lack of deposition by the precursor alone, or a window's upper end, is therefore no sign that it's stable. In the other limit, if its carbon can also become graphite with no barrier, which may be too easy, the precursor alone first goes on depositing at 450 °C in rev-vdW-DF2. Only bare C atoms and chains become graphite, so any other fragments can jam the face, and delay that by over 100 K. PtO2 leaves as fast as its vapour pressure in the model allows at 425 to 525 °C in rev-vdW-DF2; 625 to 650 °C in r²SCAN+rVV10; 450 to 600 °C in optB88-vdW. That rate is an upper bound, and the pressure can be several powers of ten off, so any etching, onset or end of growth there is unsure. At 125 °C in r²SCAN+rVV10 the cycles don't settle, but swing, and their mean is given. Such swings need the model's uniform layer, and may not be real. Up to 400 °C the film is etched as PtO2 in only some functionals (225 to 400 °C in RPBE), so that may be their error. At 225 °C that gas's vapour pressure is about 1e-15 Pa in rev-vdW-DF2, 1e-23 Pa in r²SCAN+rVV10, 1e-16 Pa in optB88-vdW and 1e0 Pa in RPBE. Near or below the simulated amounts of O*, DFT's layers rebuild the face or react, so their saturation is unsure, and a real face may go on reacting.", "rev-vdW-DF2": 498.0, "r²SCAN+rVV10": 498.0, "optB88-vdW": 523.0}, {"member": "HCHO", "note": "None up to 923 K in rev-vdW-DF2, r²SCAN+rVV10, optB88-vdW and RPBE. The cycles already deposit from 848 K in rev-vdW-DF2 (solid C), 898 K in r²SCAN+rVV10 (solid C) and 798 K in optB88-vdW (solid C), and only the favouring of that solid keeps this from counting. How much of it would form wasn't calculated. As the precursor lands, a ligand already lets go of much of its hold on the metal, so its binding includes that, and its first barriers aren't those of the whole molecule. Whether a search finds such a form is partly chance, and can make similar precursors' binding differ by over 2 eV. The precursor's carbon has no sink in the model's main runs, so any that stays shuts the face, and limits the growth by assumption. A lack of deposition by the precursor alone, or a window's upper end, is therefore no sign that it's stable. In the other limit, if its carbon can also become graphite with no barrier, which may be too easy, the precursor alone first goes on depositing at 450 °C in rev-vdW-DF2. Only bare C atoms and chains become graphite, so any other fragments can jam the face, and delay that by over 100 K."}, {"member": "HCOOH", "note": "None up to 923 K in RPBE. The cycles already deposit from 698 K in optB88-vdW (solid C), and only the favouring of that solid keeps this from counting. How much of it would form wasn't calculated. At 450 °C rev-vdW-DF2 favours solid C after Pt(CH3)2(cod), by 1.17 eV an atom. The model keeps such atoms on top, for another dose to remove, so a real film may be less pure, or that solid. As the precursor lands, a ligand already lets go of much of its hold on the metal, so its binding includes that, and its first barriers aren't those of the whole molecule. Whether a search finds such a form is partly chance, and can make similar precursors' binding differ by over 2 eV. The precursor's carbon has no sink in the model's main runs, so any that stays shuts the face, and limits the growth by assumption. A lack of deposition by the precursor alone, or a window's upper end, is therefore no sign that it's stable. In the other limit, if its carbon can also become graphite with no barrier, which may be too easy, the precursor alone first goes on depositing at 450 °C in rev-vdW-DF2. Only bare C atoms and chains become graphite, so any other fragments can jam the face, and delay that by over 100 K. ", "rev-vdW-DF2": 723.0, "r²SCAN+rVV10": 748.0, "optB88-vdW": 748.0}, {"member": "HI and then H2", "note": "None up to 923 K in RPBE. The cycles already deposit from 598 K in rev-vdW-DF2 (solid C) and 623 K in optB88-vdW (solid C), and only the favouring of that solid keeps this from counting. How much of it would form wasn't calculated. As the precursor lands, a ligand already lets go of much of its hold on the metal, so its binding includes that, and its first barriers aren't those of the whole molecule. Whether a search finds such a form is partly chance, and can make similar precursors' binding differ by over 2 eV. The precursor's carbon has no sink in the model's main runs, so any that stays shuts the face, and limits the growth by assumption. A lack of deposition by the precursor alone, or a window's upper end, is therefore no sign that it's stable. In the other limit, if its carbon can also become graphite with no barrier, which may be too easy, the precursor alone first goes on depositing at 450 °C in rev-vdW-DF2. Only bare C atoms and chains become graphite, so any other fragments can jam the face, and delay that by over 100 K.", "rev-vdW-DF2": 723.0, "r²SCAN+rVV10": 548.0, "optB88-vdW": 748.0}, {"member": "N2H4", "note": "None up to 923 K in RPBE. With shared crowding, 823 K. The cycles already deposit from 623 K in rev-vdW-DF2 (solid C) and 623 K in optB88-vdW (solid C), and only the favouring of that solid keeps this from counting. How much of it would form wasn't calculated. At 400 °C rev-vdW-DF2 favours solid C after Pt(CH3)2(cod), by 1.10 eV an atom. The model keeps such atoms on top, for another dose to remove, so a real film may be less pure, or that solid. As the precursor lands, a ligand already lets go of much of its hold on the metal, so its binding includes that, and its first barriers aren't those of the whole molecule. Whether a search finds such a form is partly chance, and can make similar precursors' binding differ by over 2 eV. The precursor's carbon has no sink in the model's main runs, so any that stays shuts the face, and limits the growth by assumption. A lack of deposition by the precursor alone, or a window's upper end, is therefore no sign that it's stable. In the other limit, if its carbon can also become graphite with no barrier, which may be too easy, the precursor alone first goes on depositing at 450 °C in rev-vdW-DF2. Only bare C atoms and chains become graphite, so any other fragments can jam the face, and delay that by over 100 K.", "rev-vdW-DF2": 648.0, "r²SCAN+rVV10": 573.0, "optB88-vdW": 673.0}, {"member": "N2O", "note": "None up to 923 K in RPBE. With shared crowding, none. The cycles already deposit from 548 K in rev-vdW-DF2 (solid C), 598 K in r²SCAN+rVV10 (solid C) and 473 K in optB88-vdW (solid C), and only the favouring of that solid keeps this from counting. How much of it would form wasn't calculated. At 400 °C rev-vdW-DF2 favours solid C after Pt(CH3)2(cod), by 1.04 eV an atom. The model keeps such atoms on top, for another dose to remove, so a real film may be less pure, or that solid. As the precursor lands, a ligand already lets go of much of its hold on the metal, so its binding includes that, and its first barriers aren't those of the whole molecule. Whether a search finds such a form is partly chance, and can make similar precursors' binding differ by over 2 eV. The precursor's carbon has no sink in the model's main runs, so any that stays shuts the face, and limits the growth by assumption. A lack of deposition by the precursor alone, or a window's upper end, is therefore no sign that it's stable. In the other limit, if its carbon can also become graphite with no barrier, which may be too easy, the precursor alone first goes on depositing at 450 °C in rev-vdW-DF2. Only bare C atoms and chains become graphite, so any other fragments can jam the face, and delay that by over 100 K.", "rev-vdW-DF2": 648.0, "r²SCAN+rVV10": 698.0, "optB88-vdW": 623.0}, {"member": "NH3", "note": "None up to 923 K in RPBE. With shared crowding, none. The cycles already deposit from 623 K in rev-vdW-DF2 (solid C) and 648 K in optB88-vdW (solid C), and only the favouring of that solid keeps this from counting. How much of it would form wasn't calculated. At 400 °C rev-vdW-DF2 favours solid C after Pt(CH3)2(cod), by 1.10 eV an atom. The model keeps such atoms on top, for another dose to remove, so a real film may be less pure, or that solid. As the precursor lands, a ligand already lets go of much of its hold on the metal, so its binding includes that, and its first barriers aren't those of the whole molecule. Whether a search finds such a form is partly chance, and can make similar precursors' binding differ by over 2 eV. The precursor's carbon has no sink in the model's main runs, so any that stays shuts the face, and limits the growth by assumption. A lack of deposition by the precursor alone, or a window's upper end, is therefore no sign that it's stable. In the other limit, if its carbon can also become graphite with no barrier, which may be too easy, the precursor alone first goes on depositing at 450 °C in rev-vdW-DF2. Only bare C atoms and chains become graphite, so any other fragments can jam the face, and delay that by over 100 K.", "rev-vdW-DF2": 673.0, "r²SCAN+rVV10": 623.0, "optB88-vdW": 698.0}, {"member": "NH3 and then H2", "note": "None up to 923 K in RPBE. With shared crowding, 748 K. The cycles already deposit from 573 K in rev-vdW-DF2 (solid C) and 598 K in optB88-vdW (solid C), and only the favouring of that solid keeps this from counting. How much of it would form wasn't calculated. At 400 °C rev-vdW-DF2 favours solid C after Pt(CH3)2(cod), by 1.16 eV an atom. The model keeps such atoms on top, for another dose to remove, so a real film may be less pure, or that solid. As the precursor lands, a ligand already lets go of much of its hold on the metal, so its binding includes that, and its first barriers aren't those of the whole molecule. Whether a search finds such a form is partly chance, and can make similar precursors' binding differ by over 2 eV. The precursor's carbon has no sink in the model's main runs, so any that stays shuts the face, and limits the growth by assumption. A lack of deposition by the precursor alone, or a window's upper end, is therefore no sign that it's stable. In the other limit, if its carbon can also become graphite with no barrier, which may be too easy, the precursor alone first goes on depositing at 450 °C in rev-vdW-DF2. Only bare C atoms and chains become graphite, so any other fragments can jam the face, and delay that by over 100 K.", "rev-vdW-DF2": 673.0, "r²SCAN+rVV10": 548.0, "optB88-vdW": 698.0}, {"member": "O2", "note": "None up to 923 K in RPBE. With shared crowding, none. The cycles already deposit from 448 K in rev-vdW-DF2 (solid C), 523 K in r²SCAN+rVV10 (solid C) and 448 K in optB88-vdW (solid C), and only the favouring of that solid keeps this from counting. How much of it would form wasn't calculated. At 325 °C rev-vdW-DF2 favours solid C after Pt(CH3)2(cod), by 1.04 eV an atom; and Pt3O4 after O2, by 0.10 eV an atom. The model keeps such atoms on top, for another dose to remove, so a real film may be less pure, or that solid. As the precursor lands, a ligand already lets go of much of its hold on the metal, so its binding includes that, and its first barriers aren't those of the whole molecule. Whether a search finds such a form is partly chance, and can make similar precursors' binding differ by over 2 eV. The precursor's carbon has no sink in the model's main runs, so any that stays shuts the face, and limits the growth by assumption. A lack of deposition by the precursor alone, or a window's upper end, is therefore no sign that it's stable. In the other limit, if its carbon can also become graphite with no barrier, which may be too easy, the precursor alone first goes on depositing at 450 °C in rev-vdW-DF2. Only bare C atoms and chains become graphite, so any other fragments can jam the face, and delay that by over 100 K. PtO2 leaves as fast as its vapour pressure in the model allows at 450 to 500 °C in optB88-vdW. That rate is an upper bound, and the pressure can be several powers of ten off, so any etching, onset or end of growth there is unsure. Up to 400 °C the film is etched as PtO2 in only some functionals (300 to 400 °C in RPBE), so that may be their error. At 300 °C that gas's vapour pressure is about 1e-11 Pa in rev-vdW-DF2, 1e-18 Pa in r²SCAN+rVV10, 1e-12 Pa in optB88-vdW and 1e2 Pa in RPBE.", "rev-vdW-DF2": 523.0, "r²SCAN+rVV10": 623.0, "optB88-vdW": 523.0}, {"member": "O2 and then CH3OH", "note": "None up to 923 K in RPBE. With shared crowding, none. The cycles already deposit from 448 K in rev-vdW-DF2 (solid C), 523 K in r²SCAN+rVV10 (solid C) and 448 K in optB88-vdW (solid C), and only the favouring of that solid keeps this from counting. How much of it would form wasn't calculated. At 325 °C rev-vdW-DF2 favours solid C after Pt(CH3)2(cod), by 1.05 eV an atom; and Pt3O4 after O2, by 0.10 eV an atom; and C after CH3OH, by 0.09 eV an atom. The model keeps such atoms on top, for another dose to remove, so a real film may be less pure, or that solid. Its outcome depends on steps whose tops weren't found. As the precursor lands, a ligand already lets go of much of its hold on the metal, so its binding includes that, and its first barriers aren't those of the whole molecule. Whether a search finds such a form is partly chance, and can make similar precursors' binding differ by over 2 eV. The precursor's carbon has no sink in the model's main runs, so any that stays shuts the face, and limits the growth by assumption. A lack of deposition by the precursor alone, or a window's upper end, is therefore no sign that it's stable. In the other limit, if its carbon can also become graphite with no barrier, which may be too easy, the precursor alone first goes on depositing at 450 °C in rev-vdW-DF2. Only bare C atoms and chains become graphite, so any other fragments can jam the face, and delay that by over 100 K. PtO2 leaves as fast as its vapour pressure in the model allows at 450 to 500 °C in optB88-vdW. That rate is an upper bound, and the pressure can be several powers of ten off, so any etching, onset or end of growth there is unsure. At 125 °C in optB88-vdW the cycles don't settle, but swing, and their mean is given. Such swings need the model's uniform layer, and may not be real. Up to 400 °C the film is etched as PtO2 in only some functionals (300 to 400 °C in RPBE), so that may be their error. At 300 °C that gas's vapour pressure is about 1e-11 Pa in rev-vdW-DF2, 1e-18 Pa in r²SCAN+rVV10, 1e-12 Pa in optB88-vdW and 1e2 Pa in RPBE.", "rev-vdW-DF2": 523.0, "r²SCAN+rVV10": 623.0, "optB88-vdW": 523.0}, {"member": "O2 and then H2", "note": "None up to 923 K in RPBE. With shared crowding, 723 K. The cycles already deposit from 448 K in optB88-vdW (solid C), and only the favouring of that solid keeps this from counting. How much of it would form wasn't calculated. At 300 °C rev-vdW-DF2 favours solid C after Pt(CH3)2(cod), by 1.09 eV an atom; and Pt3O4 after O2, by 0.12 eV an atom. The model keeps such atoms on top, for another dose to remove, so a real film may be less pure, or that solid. As the precursor lands, a ligand already lets go of much of its hold on the metal, so its binding includes that, and its first barriers aren't those of the whole molecule. Whether a search finds such a form is partly chance, and can make similar precursors' binding differ by over 2 eV. The precursor's carbon has no sink in the model's main runs, so any that stays shuts the face, and limits the growth by assumption. A lack of deposition by the precursor alone, or a window's upper end, is therefore no sign that it's stable. In the other limit, if its carbon can also become graphite with no barrier, which may be too easy, the precursor alone first goes on depositing at 450 °C in rev-vdW-DF2. Only bare C atoms and chains become graphite, so any other fragments can jam the face, and delay that by over 100 K. PtO2 leaves as fast as its vapour pressure in the model allows at 450 to 500 °C in optB88-vdW. That rate is an upper bound, and the pressure can be several powers of ten off, so any etching, onset or end of growth there is unsure. Up to 400 °C the film is etched as PtO2 in only some functionals (325 to 400 °C in RPBE), so that may be their error. At 325 °C that gas's vapour pressure is about 1e-10 Pa in rev-vdW-DF2, 1e-17 Pa in r²SCAN+rVV10, 1e-11 Pa in optB88-vdW and 1e3 Pa in RPBE.", "rev-vdW-DF2": 448.0, "r²SCAN+rVV10": 523.0, "optB88-vdW": 498.0}, {"member": "O2 and then NH3", "note": "None up to 923 K in RPBE. With shared crowding, none. The cycles already deposit from 448 K in rev-vdW-DF2 (solid C) and 448 K in optB88-vdW (solid C), and only the favouring of that solid keeps this from counting. How much of it would form wasn't calculated. At 325 °C rev-vdW-DF2 favours solid C after Pt(CH3)2(cod), by 0.92 eV an atom; and Pt3O4 after O2, by 0.10 eV an atom. The model keeps such atoms on top, for another dose to remove, so a real film may be less pure, or that solid. As the precursor lands, a ligand already lets go of much of its hold on the metal, so its binding includes that, and its first barriers aren't those of the whole molecule. Whether a search finds such a form is partly chance, and can make similar precursors' binding differ by over 2 eV. The precursor's carbon has no sink in the model's main runs, so any that stays shuts the face, and limits the growth by assumption. A lack of deposition by the precursor alone, or a window's upper end, is therefore no sign that it's stable. In the other limit, if its carbon can also become graphite with no barrier, which may be too easy, the precursor alone first goes on depositing at 450 °C in rev-vdW-DF2. Only bare C atoms and chains become graphite, so any other fragments can jam the face, and delay that by over 100 K. PtO2 leaves as fast as its vapour pressure in the model allows at 450 to 500 °C in optB88-vdW. That rate is an upper bound, and the pressure can be several powers of ten off, so any etching, onset or end of growth there is unsure. At 125 °C in optB88-vdW the cycles don't settle, but swing, and their mean is given. Such swings need the model's uniform layer, and may not be real. Up to 400 °C the film is etched as PtO2 in only some functionals (325 and 400 °C in RPBE), so that may be their error. At 325 °C that gas's vapour pressure is about 1e-10 Pa in rev-vdW-DF2, 1e-17 Pa in r²SCAN+rVV10, 1e-11 Pa in optB88-vdW and 1e3 Pa in RPBE.", "rev-vdW-DF2": 498.0, "r²SCAN+rVV10": 573.0, "optB88-vdW": 523.0}, {"member": "O3", "note": "None up to 923 K in RPBE. With shared crowding, 448 K. The cycles already deposit from 448 K in rev-vdW-DF2 (solid Pt3O4) and 448 K in optB88-vdW (solid Pt3O4), and only the favouring of that solid keeps this from counting. How much of it would form wasn't calculated. At 300 °C rev-vdW-DF2 favours solid C after Pt(CH3)2(cod), by 1.04 eV an atom; and PtO2 after O3, by 0.67 eV an atom. The model keeps such atoms on top, for another dose to remove, so a real film may be less pure, or that solid. Its outcome depends on steps whose tops weren't found. As the precursor lands, a ligand already lets go of much of its hold on the metal, so its binding includes that, and its first barriers aren't those of the whole molecule. Whether a search finds such a form is partly chance, and can make similar precursors' binding differ by over 2 eV. The precursor's carbon has no sink in the model's main runs, so any that stays shuts the face, and limits the growth by assumption. A lack of deposition by the precursor alone, or a window's upper end, is therefore no sign that it's stable. In the other limit, if its carbon can also become graphite with no barrier, which may be too easy, the precursor alone first goes on depositing at 450 °C in rev-vdW-DF2. Only bare C atoms and chains become graphite, so any other fragments can jam the face, and delay that by over 100 K. PtO2 leaves as fast as its vapour pressure in the model allows at 425 to 650 °C in rev-vdW-DF2; 625 to 650 °C in r²SCAN+rVV10; 450 to 650 °C in optB88-vdW; 75 to 300 °C in RPBE. That rate is an upper bound, and the pressure can be several powers of ten off, so any etching, onset or end of growth there is unsure. At 150 °C in optB88-vdW the cycles don't settle, but swing, and their mean is given. Such swings need the model's uniform layer, and may not be real. Up to 400 °C the film is etched as PtO2 in only some functionals (100 to 400 °C in RPBE), so that may be their error. At 100 °C that gas's vapour pressure is about 1e-25 Pa in rev-vdW-DF2, 1e-36 Pa in r²SCAN+rVV10, 1e-27 Pa in optB88-vdW and 1e-5 Pa in RPBE. Near or below the simulated amounts of O*, DFT's layers rebuild the face or react, so their saturation is unsure, and a real face may go on reacting.", "rev-vdW-DF2": 473.0, "r²SCAN+rVV10": 448.0, "optB88-vdW": 473.0}, {"member": "O3 and then H2", "note": "None up to 923 K in RPBE. At 300 °C rev-vdW-DF2 favours solid C after Pt(CH3)2(cod), by 1.09 eV an atom; and PtO2 after O3, by 0.67 eV an atom. The model keeps such atoms on top, for another dose to remove, so a real film may be less pure, or that solid. As the precursor lands, a ligand already lets go of much of its hold on the metal, so its binding includes that, and its first barriers aren't those of the whole molecule. Whether a search finds such a form is partly chance, and can make similar precursors' binding differ by over 2 eV. The precursor's carbon has no sink in the model's main runs, so any that stays shuts the face, and limits the growth by assumption. A lack of deposition by the precursor alone, or a window's upper end, is therefore no sign that it's stable. In the other limit, if its carbon can also become graphite with no barrier, which may be too easy, the precursor alone first goes on depositing at 450 °C in rev-vdW-DF2. Only bare C atoms and chains become graphite, so any other fragments can jam the face, and delay that by over 100 K. PtO2 leaves as fast as its vapour pressure in the model allows at 425 to 650 °C in rev-vdW-DF2; 625 to 650 °C in r²SCAN+rVV10; 450 to 650 °C in optB88-vdW; 75 to 300 °C in RPBE. That rate is an upper bound, and the pressure can be several powers of ten off, so any etching, onset or end of growth there is unsure. Up to 400 °C the film is etched as PtO2 in only some functionals (100 to 400 °C in RPBE), so that may be their error. At 100 °C that gas's vapour pressure is about 1e-25 Pa in rev-vdW-DF2, 1e-36 Pa in r²SCAN+rVV10, 1e-27 Pa in optB88-vdW and 1e-5 Pa in RPBE.", "rev-vdW-DF2": 448.0, "r²SCAN+rVV10": 423.0, "optB88-vdW": 448.0}, {"member": "chd", "note": "None up to 923 K in rev-vdW-DF2, r²SCAN+rVV10, optB88-vdW and RPBE. The cycles already deposit from 848 K in optB88-vdW (solid C), and only the favouring of that solid keeps this from counting. How much of it would form wasn't calculated. As the precursor lands, a ligand already lets go of much of its hold on the metal, so its binding includes that, and its first barriers aren't those of the whole molecule. Whether a search finds such a form is partly chance, and can make similar precursors' binding differ by over 2 eV. The precursor's carbon has no sink in the model's main runs, so any that stays shuts the face, and limits the growth by assumption. A lack of deposition by the precursor alone, or a window's upper end, is therefore no sign that it's stable. In the other limit, if its carbon can also become graphite with no barrier, which may be too easy, the precursor alone first goes on depositing at 450 °C in rev-vdW-DF2. Only bare C atoms and chains become graphite, so any other fragments can jam the face, and delay that by over 100 K."}], "agreement": {"margin": 25.0, "all methods": {"on_each_member's_sign": {"agree": 16, "disagree": 0}, "on_each_pair's_order": {"agree": 53, "disagree": 20, "too_close_to_tell": 47}}, "r²SCAN+rVV10 against rev-vdW-DF2": {"on_each_member's_sign": {"agree": 16, "disagree": 0}, "on_each_pair's_order": {"agree": 58, "disagree": 14, "too_close_to_tell": 48}, "mean_difference": -23.4, "mean_absolute_difference_as_percent_of_the_mean_size": 12.7, "mean_absolute_difference_in_changes_between_members_as_percent_of_their_mean_size": 87.4}, "optB88-vdW against rev-vdW-DF2": {"on_each_member's_sign": {"agree": 16, "disagree": 0}, "on_each_pair's_order": {"agree": 83, "disagree": 0, "too_close_to_tell": 37}, "mean_difference": 20.3, "mean_absolute_difference_as_percent_of_the_mean_size": 3.9, "mean_absolute_difference_in_changes_between_members_as_percent_of_their_mean_size": 21.7}}}, {"quantity": "the width of the film's window of self-limited growth up to 400 °C, in K (25 for each temperature in it)", "methods_and_checks": ["Our own mean-field simulations of thermal ALD on one face of the film, every 25 °C from 50 to 650 °C, with rate constants from plane-wave DFT: rev-vdW-DF2's structures and vibrations, and each functional's single points. Doses are 10 Pa of the precursor for 2 s and 100 Pa of each co-reactant for 10 s. optB88-vdW is close kin to rev-vdW-DF2, and RPBE has no dispersion, which can give a molecule a false barrier to landing. The model has only the film's own surface and buries free carbon only where a quantity says so, so it can miss the decomposition that ends a real window. It assumes that by-products never return, so that an uphill cycle can run, that a dose of Si or B limits itself, and that just one layer of a compound film can react in a cycle, and mixes freely. It also assumes that H and a co-reactant's own species don't crowd the precursor's, though in DFT's layers they do. Many windows rest on that, so a note gives rev-vdW-DF2's value with shared crowding where it differs. Each cycle has its own list of steps, whose choice can change a carbon-bearing precursor's growth hundreds of times, and decide whether there is any. A full layer can jam, since a step's products need their whole size in it, which can give a false lack of growth. Growth can be very sensitive to those sizes: making one residue 7% smaller cut one cycle's a hundredfold, and giving fragments that differ only in H their own sizes, in place of one, moved some onsets by over 200 K, in several functionals alike. Growth counts as the film's where it's near its composition, the precursor doesn't go on depositing with its residues, and no one foreign solid stays favoured, with over one atom a nm² of its foreign elements on the face, through all the doses (in unlimited growth, the precursor's) of the last cycle, or of most of the last ones where they swing. One usually is after some dose, so a real film may be impure. Growth doesn't count as self-limited where a longer dose of the precursor, or of a co-reactant with Al or Zn, was found to raise the deposit steeply, to several layers. All four functionals put every checked deposition from a halide, a carbonyl or RuO4 too far uphill, by about half of its enthalpy's mean size, so a lack of growth, or etching, may be false even where they agree. This model missed our pass mark against published processes (70% of each outcome right, and temperatures within 50 K, better than guessing their median and 75% in order). So did an earlier version, whose cases guided its changes. It ran at its own doses, on flat faces, and is fitted to no case, but wasn't built blind to any. Growth counted, self-limited or not, at any temperature that the paper tried, unless one foreign solid stayed favoured. The figures are rev-vdW-DF2's. Its new cases are too few for a pass. Of 6 processes that grew the metal, it grew it in 3, but all of those are just old cases with one more dose. In 6 that grew an oxide or a nitride, it grew no metal, but nothing else either. For 7 precursors, its temperatures of decomposition were a mean 219 K from the published ones (42% of the absolute temperature; +162 K with its sign), or 120 K (23%; +40 K) if their carbon can become graphite, against 85 K for guessing their median. Many of the published ones are only upper bounds, and one is disputed. On the old cases, which are no test of the changes, it grew the metal in 19 of the 24 that did (RPBE in 4, and rev-vdW-DF2 in 2 if every adsorbate crowds every other), and wrongly in 3 of the 11 that didn't. It was off by 78 K (16%; +58 K) in 18 lowest reported temperatures of growth, against 47 K for guessing, and by 267 K (50%; +255 K) in 8 of decomposition, or 126 K (24%; +37 K) with graphite, against 86 K. Temperatures outside 50 to 650 °C count as those ends, and without graphite 9 of the 15 precursors didn't decompose below 650 °C. Most of the processes that grew the metal burn the ligands of Ru, Rh or Ir, and none confirms the model's growth from a chloride, or of a silicide or an aluminide. The model also missed our pass mark on published processes for Co, Cu, Ni, Pt, W and four nitrides, with no silicide or aluminide among them. They were listed beforehand, but the model was then changed after runs on closely related cycles, and a few weren't calculated. In rev-vdW-DF2 it grew the metal in 13 of 15 that did (7 if every adsorbate crowds every other, and 4 in RPBE), though two of those were only a Cu precursor's own decomposition. The count stayed at 13 until more of nitrogen's steps were added, which made it 14, but that came after these results had been seen, so the gain is no test. It grew the metal in just 2 of 12 more that had been set aside as poorer tests. It grew a conducting nitride in 2 of 10 that did, and only from 450 °C. Of 28 that gave an oxide, another nitride or nothing, it wrongly grew the conductor in 11 (4 with that crowding), and nothing in 14. With O₂ or O₃ as the only co-reactant, all 12 processes of Co, Cu, Ni and W really gave oxides, but it gave the metal in 7. It was off by a mean 122 K (23% of the absolute temperature; +89 K with its sign) in 11 lowest reported temperatures of growth, most of all on the nitrides, against 79 K for guessing their median. In 11 temperatures of decomposition, many only bounds and none on Cu or Ni, it was off by 264 K (51%; +264 K), or 135 K (26%; +84 K) with graphite, against 66 K. Those figures count as 650 °C the 2 that didn't grow below that, and the 7 that didn't decompose (1 with graphite)."], "members": [{"member": "(CH3)2NNH2", "note": "As the precursor lands, a ligand already lets go of much of its hold on the metal, so its binding includes that, and its first barriers aren't those of the whole molecule. Whether a search finds such a form is partly chance, and can make similar precursors' binding differ by over 2 eV. The precursor's carbon has no sink in the model's main runs, so any that stays shuts the face, and limits the growth by assumption. A lack of deposition by the precursor alone, or a window's upper end, is therefore no sign that it's stable. In the other limit, if its carbon can also become graphite with no barrier, which may be too easy, the precursor alone first goes on depositing at 450 °C in rev-vdW-DF2. Only bare C atoms and chains become graphite, so any other fragments can jam the face, and delay that by over 100 K.", "rev-vdW-DF2": 0.0, "r²SCAN+rVV10": 0.0, "optB88-vdW": 0.0, "RPBE": 0.0}, {"member": "(CH3)3CNH2", "note": "As the precursor lands, a ligand already lets go of much of its hold on the metal, so its binding includes that, and its first barriers aren't those of the whole molecule. Whether a search finds such a form is partly chance, and can make similar precursors' binding differ by over 2 eV. The precursor's carbon has no sink in the model's main runs, so any that stays shuts the face, and limits the growth by assumption. A lack of deposition by the precursor alone, or a window's upper end, is therefore no sign that it's stable. In the other limit, if its carbon can also become graphite with no barrier, which may be too easy, the precursor alone first goes on depositing at 450 °C in rev-vdW-DF2. Only bare C atoms and chains become graphite, so any other fragments can jam the face, and delay that by over 100 K.", "rev-vdW-DF2": 0.0, "r²SCAN+rVV10": 0.0, "optB88-vdW": 0.0, "RPBE": 0.0}, {"member": "CH3CH(CH3)OH", "note": "As the precursor lands, a ligand already lets go of much of its hold on the metal, so its binding includes that, and its first barriers aren't those of the whole molecule. Whether a search finds such a form is partly chance, and can make similar precursors' binding differ by over 2 eV. The precursor's carbon has no sink in the model's main runs, so any that stays shuts the face, and limits the growth by assumption. A lack of deposition by the precursor alone, or a window's upper end, is therefore no sign that it's stable. In the other limit, if its carbon can also become graphite with no barrier, which may be too easy, the precursor alone first goes on depositing at 450 °C in rev-vdW-DF2. Only bare C atoms and chains become graphite, so any other fragments can jam the face, and delay that by over 100 K.", "rev-vdW-DF2": 0.0, "r²SCAN+rVV10": 0.0, "optB88-vdW": 0.0, "RPBE": 0.0}, {"member": "CH3CH2I and then H2", "note": "As the precursor lands, a ligand already lets go of much of its hold on the metal, so its binding includes that, and its first barriers aren't those of the whole molecule. Whether a search finds such a form is partly chance, and can make similar precursors' binding differ by over 2 eV. The precursor's carbon has no sink in the model's main runs, so any that stays shuts the face, and limits the growth by assumption. A lack of deposition by the precursor alone, or a window's upper end, is therefore no sign that it's stable. In the other limit, if its carbon can also become graphite with no barrier, which may be too easy, the precursor alone first goes on depositing at 450 °C in rev-vdW-DF2. Only bare C atoms and chains become graphite, so any other fragments can jam the face, and delay that by over 100 K.", "rev-vdW-DF2": 0.0, "r²SCAN+rVV10": 150.0, "optB88-vdW": 0.0, "RPBE": 0.0}, {"member": "CH3CH2OH", "note": "As the precursor lands, a ligand already lets go of much of its hold on the metal, so its binding includes that, and its first barriers aren't those of the whole molecule. Whether a search finds such a form is partly chance, and can make similar precursors' binding differ by over 2 eV. The precursor's carbon has no sink in the model's main runs, so any that stays shuts the face, and limits the growth by assumption. A lack of deposition by the precursor alone, or a window's upper end, is therefore no sign that it's stable. In the other limit, if its carbon can also become graphite with no barrier, which may be too easy, the precursor alone first goes on depositing at 450 °C in rev-vdW-DF2. Only bare C atoms and chains become graphite, so any other fragments can jam the face, and delay that by over 100 K.", "rev-vdW-DF2": 0.0, "r²SCAN+rVV10": 0.0, "optB88-vdW": 0.0, "RPBE": 0.0}, {"member": "CH3OH", "note": "As the precursor lands, a ligand already lets go of much of its hold on the metal, so its binding includes that, and its first barriers aren't those of the whole molecule. Whether a search finds such a form is partly chance, and can make similar precursors' binding differ by over 2 eV. The precursor's carbon has no sink in the model's main runs, so any that stays shuts the face, and limits the growth by assumption. A lack of deposition by the precursor alone, or a window's upper end, is therefore no sign that it's stable. In the other limit, if its carbon can also become graphite with no barrier, which may be too easy, the precursor alone first goes on depositing at 450 °C in rev-vdW-DF2. Only bare C atoms and chains become graphite, so any other fragments can jam the face, and delay that by over 100 K.", "rev-vdW-DF2": 0.0, "r²SCAN+rVV10": 0.0, "optB88-vdW": 0.0, "RPBE": 0.0}, {"member": "H2", "note": "As the precursor lands, a ligand already lets go of much of its hold on the metal, so its binding includes that, and its first barriers aren't those of the whole molecule. Whether a search finds such a form is partly chance, and can make similar precursors' binding differ by over 2 eV. The precursor's carbon has no sink in the model's main runs, so any that stays shuts the face, and limits the growth by assumption. A lack of deposition by the precursor alone, or a window's upper end, is therefore no sign that it's stable. In the other limit, if its carbon can also become graphite with no barrier, which may be too easy, the precursor alone first goes on depositing at 450 °C in rev-vdW-DF2. Only bare C atoms and chains become graphite, so any other fragments can jam the face, and delay that by over 100 K.", "rev-vdW-DF2": 0.0, "r²SCAN+rVV10": 150.0, "optB88-vdW": 0.0, "RPBE": 0.0}, {"member": "H2O", "note": "As the precursor lands, a ligand already lets go of much of its hold on the metal, so its binding includes that, and its first barriers aren't those of the whole molecule. Whether a search finds such a form is partly chance, and can make similar precursors' binding differ by over 2 eV. The precursor's carbon has no sink in the model's main runs, so any that stays shuts the face, and limits the growth by assumption. A lack of deposition by the precursor alone, or a window's upper end, is therefore no sign that it's stable. In the other limit, if its carbon can also become graphite with no barrier, which may be too easy, the precursor alone first goes on depositing at 450 °C in rev-vdW-DF2. Only bare C atoms and chains become graphite, so any other fragments can jam the face, and delay that by over 100 K.", "rev-vdW-DF2": 0.0, "r²SCAN+rVV10": 0.0, "optB88-vdW": 0.0, "RPBE": 0.0}, {"member": "H2O2", "note": "With shared crowding, 175 K. At 325 °C rev-vdW-DF2 favours solid C after Pt(CH3)2(cod), by 1.04 eV an atom; and Pt3O4 after H2O2, by 0.24 eV an atom. The model keeps such atoms on top, for another dose to remove, so a real film may be less pure, or that solid. As the precursor lands, a ligand already lets go of much of its hold on the metal, so its binding includes that, and its first barriers aren't those of the whole molecule. Whether a search finds such a form is partly chance, and can make similar precursors' binding differ by over 2 eV. The precursor's carbon has no sink in the model's main runs, so any that stays shuts the face, and limits the growth by assumption. A lack of deposition by the precursor alone, or a window's upper end, is therefore no sign that it's stable. In the other limit, if its carbon can also become graphite with no barrier, which may be too easy, the precursor alone first goes on depositing at 450 °C in rev-vdW-DF2. Only bare C atoms and chains become graphite, so any other fragments can jam the face, and delay that by over 100 K. PtO2 leaves as fast as its vapour pressure in the model allows at 425 to 525 °C in rev-vdW-DF2; 625 to 650 °C in r²SCAN+rVV10; 450 to 600 °C in optB88-vdW. That rate is an upper bound, and the pressure can be several powers of ten off, so any etching, onset or end of growth there is unsure. At 125 °C in r²SCAN+rVV10 the cycles don't settle, but swing, and their mean is given. Such swings need the model's uniform layer, and may not be real. Up to 400 °C the film is etched as PtO2 in only some functionals (225 to 400 °C in RPBE), so that may be their error. At 225 °C that gas's vapour pressure is about 1e-15 Pa in rev-vdW-DF2, 1e-23 Pa in r²SCAN+rVV10, 1e-16 Pa in optB88-vdW and 1e0 Pa in RPBE. Near or below the simulated amounts of O*, DFT's layers rebuild the face or react, so their saturation is unsure, and a real face may go on reacting.", "rev-vdW-DF2": 200.0, "r²SCAN+rVV10": 200.0, "optB88-vdW": 175.0, "RPBE": 0.0}, {"member": "HCHO", "note": "As the precursor lands, a ligand already lets go of much of its hold on the metal, so its binding includes that, and its first barriers aren't those of the whole molecule. Whether a search finds such a form is partly chance, and can make similar precursors' binding differ by over 2 eV. The precursor's carbon has no sink in the model's main runs, so any that stays shuts the face, and limits the growth by assumption. A lack of deposition by the precursor alone, or a window's upper end, is therefore no sign that it's stable. In the other limit, if its carbon can also become graphite with no barrier, which may be too easy, the precursor alone first goes on depositing at 450 °C in rev-vdW-DF2. Only bare C atoms and chains become graphite, so any other fragments can jam the face, and delay that by over 100 K.", "rev-vdW-DF2": 0.0, "r²SCAN+rVV10": 0.0, "optB88-vdW": 0.0, "RPBE": 0.0}, {"member": "HCOOH", "note": "As the precursor lands, a ligand already lets go of much of its hold on the metal, so its binding includes that, and its first barriers aren't those of the whole molecule. Whether a search finds such a form is partly chance, and can make similar precursors' binding differ by over 2 eV. The precursor's carbon has no sink in the model's main runs, so any that stays shuts the face, and limits the growth by assumption. A lack of deposition by the precursor alone, or a window's upper end, is therefore no sign that it's stable. In the other limit, if its carbon can also become graphite with no barrier, which may be too easy, the precursor alone first goes on depositing at 450 °C in rev-vdW-DF2. Only bare C atoms and chains become graphite, so any other fragments can jam the face, and delay that by over 100 K. ", "rev-vdW-DF2": 0.0, "r²SCAN+rVV10": 0.0, "optB88-vdW": 0.0, "RPBE": 0.0}, {"member": "HI and then H2", "note": "As the precursor lands, a ligand already lets go of much of its hold on the metal, so its binding includes that, and its first barriers aren't those of the whole molecule. Whether a search finds such a form is partly chance, and can make similar precursors' binding differ by over 2 eV. The precursor's carbon has no sink in the model's main runs, so any that stays shuts the face, and limits the growth by assumption. A lack of deposition by the precursor alone, or a window's upper end, is therefore no sign that it's stable. In the other limit, if its carbon can also become graphite with no barrier, which may be too easy, the precursor alone first goes on depositing at 450 °C in rev-vdW-DF2. Only bare C atoms and chains become graphite, so any other fragments can jam the face, and delay that by over 100 K.", "rev-vdW-DF2": 0.0, "r²SCAN+rVV10": 150.0, "optB88-vdW": 0.0, "RPBE": 0.0}, {"member": "N2H4", "note": "With shared crowding, 0 K. At 400 °C rev-vdW-DF2 favours solid C after Pt(CH3)2(cod), by 1.10 eV an atom. The model keeps such atoms on top, for another dose to remove, so a real film may be less pure, or that solid. As the precursor lands, a ligand already lets go of much of its hold on the metal, so its binding includes that, and its first barriers aren't those of the whole molecule. Whether a search finds such a form is partly chance, and can make similar precursors' binding differ by over 2 eV. The precursor's carbon has no sink in the model's main runs, so any that stays shuts the face, and limits the growth by assumption. A lack of deposition by the precursor alone, or a window's upper end, is therefore no sign that it's stable. In the other limit, if its carbon can also become graphite with no barrier, which may be too easy, the precursor alone first goes on depositing at 450 °C in rev-vdW-DF2. Only bare C atoms and chains become graphite, so any other fragments can jam the face, and delay that by over 100 K.", "rev-vdW-DF2": 50.0, "r²SCAN+rVV10": 125.0, "optB88-vdW": 25.0, "RPBE": 0.0}, {"member": "N2O", "note": "With shared crowding, 0 K. At 400 °C rev-vdW-DF2 favours solid C after Pt(CH3)2(cod), by 1.04 eV an atom. The model keeps such atoms on top, for another dose to remove, so a real film may be less pure, or that solid. As the precursor lands, a ligand already lets go of much of its hold on the metal, so its binding includes that, and its first barriers aren't those of the whole molecule. Whether a search finds such a form is partly chance, and can make similar precursors' binding differ by over 2 eV. The precursor's carbon has no sink in the model's main runs, so any that stays shuts the face, and limits the growth by assumption. A lack of deposition by the precursor alone, or a window's upper end, is therefore no sign that it's stable. In the other limit, if its carbon can also become graphite with no barrier, which may be too easy, the precursor alone first goes on depositing at 450 °C in rev-vdW-DF2. Only bare C atoms and chains become graphite, so any other fragments can jam the face, and delay that by over 100 K.", "rev-vdW-DF2": 50.0, "r²SCAN+rVV10": 0.0, "optB88-vdW": 75.0, "RPBE": 0.0}, {"member": "NH3", "note": "With shared crowding, 0 K. At 400 °C rev-vdW-DF2 favours solid C after Pt(CH3)2(cod), by 1.10 eV an atom. The model keeps such atoms on top, for another dose to remove, so a real film may be less pure, or that solid. As the precursor lands, a ligand already lets go of much of its hold on the metal, so its binding includes that, and its first barriers aren't those of the whole molecule. Whether a search finds such a form is partly chance, and can make similar precursors' binding differ by over 2 eV. The precursor's carbon has no sink in the model's main runs, so any that stays shuts the face, and limits the growth by assumption. A lack of deposition by the precursor alone, or a window's upper end, is therefore no sign that it's stable. In the other limit, if its carbon can also become graphite with no barrier, which may be too easy, the precursor alone first goes on depositing at 450 °C in rev-vdW-DF2. Only bare C atoms and chains become graphite, so any other fragments can jam the face, and delay that by over 100 K.", "rev-vdW-DF2": 25.0, "r²SCAN+rVV10": 75.0, "optB88-vdW": 0.0, "RPBE": 0.0}, {"member": "NH3 and then H2", "note": "With shared crowding, 0 K. At 400 °C rev-vdW-DF2 favours solid C after Pt(CH3)2(cod), by 1.16 eV an atom. The model keeps such atoms on top, for another dose to remove, so a real film may be less pure, or that solid. As the precursor lands, a ligand already lets go of much of its hold on the metal, so its binding includes that, and its first barriers aren't those of the whole molecule. Whether a search finds such a form is partly chance, and can make similar precursors' binding differ by over 2 eV. The precursor's carbon has no sink in the model's main runs, so any that stays shuts the face, and limits the growth by assumption. A lack of deposition by the precursor alone, or a window's upper end, is therefore no sign that it's stable. In the other limit, if its carbon can also become graphite with no barrier, which may be too easy, the precursor alone first goes on depositing at 450 °C in rev-vdW-DF2. Only bare C atoms and chains become graphite, so any other fragments can jam the face, and delay that by over 100 K.", "rev-vdW-DF2": 25.0, "r²SCAN+rVV10": 150.0, "optB88-vdW": 0.0, "RPBE": 0.0}, {"member": "O2", "note": "With shared crowding, 0 K. At 325 °C rev-vdW-DF2 favours solid C after Pt(CH3)2(cod), by 1.04 eV an atom; and Pt3O4 after O2, by 0.10 eV an atom. The model keeps such atoms on top, for another dose to remove, so a real film may be less pure, or that solid. As the precursor lands, a ligand already lets go of much of its hold on the metal, so its binding includes that, and its first barriers aren't those of the whole molecule. Whether a search finds such a form is partly chance, and can make similar precursors' binding differ by over 2 eV. The precursor's carbon has no sink in the model's main runs, so any that stays shuts the face, and limits the growth by assumption. A lack of deposition by the precursor alone, or a window's upper end, is therefore no sign that it's stable. In the other limit, if its carbon can also become graphite with no barrier, which may be too easy, the precursor alone first goes on depositing at 450 °C in rev-vdW-DF2. Only bare C atoms and chains become graphite, so any other fragments can jam the face, and delay that by over 100 K. PtO2 leaves as fast as its vapour pressure in the model allows at 450 to 500 °C in optB88-vdW. That rate is an upper bound, and the pressure can be several powers of ten off, so any etching, onset or end of growth there is unsure. Up to 400 °C the film is etched as PtO2 in only some functionals (300 to 400 °C in RPBE), so that may be their error. At 300 °C that gas's vapour pressure is about 1e-11 Pa in rev-vdW-DF2, 1e-18 Pa in r²SCAN+rVV10, 1e-12 Pa in optB88-vdW and 1e2 Pa in RPBE.", "rev-vdW-DF2": 175.0, "r²SCAN+rVV10": 75.0, "optB88-vdW": 175.0, "RPBE": 0.0}, {"member": "O2 and then CH3OH", "note": "With shared crowding, 0 K. At 325 °C rev-vdW-DF2 favours solid C after Pt(CH3)2(cod), by 1.05 eV an atom; and Pt3O4 after O2, by 0.10 eV an atom; and C after CH3OH, by 0.09 eV an atom. The model keeps such atoms on top, for another dose to remove, so a real film may be less pure, or that solid. Its outcome depends on steps whose tops weren't found. As the precursor lands, a ligand already lets go of much of its hold on the metal, so its binding includes that, and its first barriers aren't those of the whole molecule. Whether a search finds such a form is partly chance, and can make similar precursors' binding differ by over 2 eV. The precursor's carbon has no sink in the model's main runs, so any that stays shuts the face, and limits the growth by assumption. A lack of deposition by the precursor alone, or a window's upper end, is therefore no sign that it's stable. In the other limit, if its carbon can also become graphite with no barrier, which may be too easy, the precursor alone first goes on depositing at 450 °C in rev-vdW-DF2. Only bare C atoms and chains become graphite, so any other fragments can jam the face, and delay that by over 100 K. PtO2 leaves as fast as its vapour pressure in the model allows at 450 to 500 °C in optB88-vdW. That rate is an upper bound, and the pressure can be several powers of ten off, so any etching, onset or end of growth there is unsure. At 125 °C in optB88-vdW the cycles don't settle, but swing, and their mean is given. Such swings need the model's uniform layer, and may not be real. Up to 400 °C the film is etched as PtO2 in only some functionals (300 to 400 °C in RPBE), so that may be their error. At 300 °C that gas's vapour pressure is about 1e-11 Pa in rev-vdW-DF2, 1e-18 Pa in r²SCAN+rVV10, 1e-12 Pa in optB88-vdW and 1e2 Pa in RPBE.", "rev-vdW-DF2": 175.0, "r²SCAN+rVV10": 75.0, "optB88-vdW": 175.0, "RPBE": 0.0}, {"member": "O2 and then H2", "note": "With shared crowding, 0 K. At 300 °C rev-vdW-DF2 favours solid C after Pt(CH3)2(cod), by 1.09 eV an atom; and Pt3O4 after O2, by 0.12 eV an atom. The model keeps such atoms on top, for another dose to remove, so a real film may be less pure, or that solid. As the precursor lands, a ligand already lets go of much of its hold on the metal, so its binding includes that, and its first barriers aren't those of the whole molecule. Whether a search finds such a form is partly chance, and can make similar precursors' binding differ by over 2 eV. The precursor's carbon has no sink in the model's main runs, so any that stays shuts the face, and limits the growth by assumption. A lack of deposition by the precursor alone, or a window's upper end, is therefore no sign that it's stable. In the other limit, if its carbon can also become graphite with no barrier, which may be too easy, the precursor alone first goes on depositing at 450 °C in rev-vdW-DF2. Only bare C atoms and chains become graphite, so any other fragments can jam the face, and delay that by over 100 K. PtO2 leaves as fast as its vapour pressure in the model allows at 450 to 500 °C in optB88-vdW. That rate is an upper bound, and the pressure can be several powers of ten off, so any etching, onset or end of growth there is unsure. Up to 400 °C the film is etched as PtO2 in only some functionals (325 to 400 °C in RPBE), so that may be their error. At 325 °C that gas's vapour pressure is about 1e-10 Pa in rev-vdW-DF2, 1e-17 Pa in r²SCAN+rVV10, 1e-11 Pa in optB88-vdW and 1e3 Pa in RPBE.", "rev-vdW-DF2": 250.0, "r²SCAN+rVV10": 175.0, "optB88-vdW": 200.0, "RPBE": 0.0}, {"member": "O2 and then NH3", "note": "With shared crowding, 0 K. At 325 °C rev-vdW-DF2 favours solid C after Pt(CH3)2(cod), by 0.92 eV an atom; and Pt3O4 after O2, by 0.10 eV an atom. The model keeps such atoms on top, for another dose to remove, so a real film may be less pure, or that solid. As the precursor lands, a ligand already lets go of much of its hold on the metal, so its binding includes that, and its first barriers aren't those of the whole molecule. Whether a search finds such a form is partly chance, and can make similar precursors' binding differ by over 2 eV. The precursor's carbon has no sink in the model's main runs, so any that stays shuts the face, and limits the growth by assumption. A lack of deposition by the precursor alone, or a window's upper end, is therefore no sign that it's stable. In the other limit, if its carbon can also become graphite with no barrier, which may be too easy, the precursor alone first goes on depositing at 450 °C in rev-vdW-DF2. Only bare C atoms and chains become graphite, so any other fragments can jam the face, and delay that by over 100 K. PtO2 leaves as fast as its vapour pressure in the model allows at 450 to 500 °C in optB88-vdW. That rate is an upper bound, and the pressure can be several powers of ten off, so any etching, onset or end of growth there is unsure. At 125 °C in optB88-vdW the cycles don't settle, but swing, and their mean is given. Such swings need the model's uniform layer, and may not be real. Up to 400 °C the film is etched as PtO2 in only some functionals (325 and 400 °C in RPBE), so that may be their error. At 325 °C that gas's vapour pressure is about 1e-10 Pa in rev-vdW-DF2, 1e-17 Pa in r²SCAN+rVV10, 1e-11 Pa in optB88-vdW and 1e3 Pa in RPBE.", "rev-vdW-DF2": 200.0, "r²SCAN+rVV10": 125.0, "optB88-vdW": 175.0, "RPBE": 0.0}, {"member": "O3", "note": "With shared crowding, 200 K. At 300 °C rev-vdW-DF2 favours solid C after Pt(CH3)2(cod), by 1.04 eV an atom; and PtO2 after O3, by 0.67 eV an atom. The model keeps such atoms on top, for another dose to remove, so a real film may be less pure, or that solid. Its outcome depends on steps whose tops weren't found. As the precursor lands, a ligand already lets go of much of its hold on the metal, so its binding includes that, and its first barriers aren't those of the whole molecule. Whether a search finds such a form is partly chance, and can make similar precursors' binding differ by over 2 eV. The precursor's carbon has no sink in the model's main runs, so any that stays shuts the face, and limits the growth by assumption. A lack of deposition by the precursor alone, or a window's upper end, is therefore no sign that it's stable. In the other limit, if its carbon can also become graphite with no barrier, which may be too easy, the precursor alone first goes on depositing at 450 °C in rev-vdW-DF2. Only bare C atoms and chains become graphite, so any other fragments can jam the face, and delay that by over 100 K. PtO2 leaves as fast as its vapour pressure in the model allows at 425 to 650 °C in rev-vdW-DF2; 625 to 650 °C in r²SCAN+rVV10; 450 to 650 °C in optB88-vdW; 75 to 300 °C in RPBE. That rate is an upper bound, and the pressure can be several powers of ten off, so any etching, onset or end of growth there is unsure. At 150 °C in optB88-vdW the cycles don't settle, but swing, and their mean is given. Such swings need the model's uniform layer, and may not be real. Up to 400 °C the film is etched as PtO2 in only some functionals (100 to 400 °C in RPBE), so that may be their error. At 100 °C that gas's vapour pressure is about 1e-25 Pa in rev-vdW-DF2, 1e-36 Pa in r²SCAN+rVV10, 1e-27 Pa in optB88-vdW and 1e-5 Pa in RPBE. Near or below the simulated amounts of O*, DFT's layers rebuild the face or react, so their saturation is unsure, and a real face may go on reacting.", "rev-vdW-DF2": 225.0, "r²SCAN+rVV10": 250.0, "optB88-vdW": 200.0, "RPBE": 0.0}, {"member": "O3 and then H2", "note": "With shared crowding, 225 K. At 300 °C rev-vdW-DF2 favours solid C after Pt(CH3)2(cod), by 1.09 eV an atom; and PtO2 after O3, by 0.67 eV an atom. The model keeps such atoms on top, for another dose to remove, so a real film may be less pure, or that solid. As the precursor lands, a ligand already lets go of much of its hold on the metal, so its binding includes that, and its first barriers aren't those of the whole molecule. Whether a search finds such a form is partly chance, and can make similar precursors' binding differ by over 2 eV. The precursor's carbon has no sink in the model's main runs, so any that stays shuts the face, and limits the growth by assumption. A lack of deposition by the precursor alone, or a window's upper end, is therefore no sign that it's stable. In the other limit, if its carbon can also become graphite with no barrier, which may be too easy, the precursor alone first goes on depositing at 450 °C in rev-vdW-DF2. Only bare C atoms and chains become graphite, so any other fragments can jam the face, and delay that by over 100 K. PtO2 leaves as fast as its vapour pressure in the model allows at 425 to 650 °C in rev-vdW-DF2; 625 to 650 °C in r²SCAN+rVV10; 450 to 650 °C in optB88-vdW; 75 to 300 °C in RPBE. That rate is an upper bound, and the pressure can be several powers of ten off, so any etching, onset or end of growth there is unsure. Up to 400 °C the film is etched as PtO2 in only some functionals (100 to 400 °C in RPBE), so that may be their error. At 100 °C that gas's vapour pressure is about 1e-25 Pa in rev-vdW-DF2, 1e-36 Pa in r²SCAN+rVV10, 1e-27 Pa in optB88-vdW and 1e-5 Pa in RPBE.", "rev-vdW-DF2": 250.0, "r²SCAN+rVV10": 275.0, "optB88-vdW": 250.0, "RPBE": 0.0}, {"member": "chd", "note": "As the precursor lands, a ligand already lets go of much of its hold on the metal, so its binding includes that, and its first barriers aren't those of the whole molecule. Whether a search finds such a form is partly chance, and can make similar precursors' binding differ by over 2 eV. The precursor's carbon has no sink in the model's main runs, so any that stays shuts the face, and limits the growth by assumption. A lack of deposition by the precursor alone, or a window's upper end, is therefore no sign that it's stable. In the other limit, if its carbon can also become graphite with no barrier, which may be too easy, the precursor alone first goes on depositing at 450 °C in rev-vdW-DF2. Only bare C atoms and chains become graphite, so any other fragments can jam the face, and delay that by over 100 K.", "rev-vdW-DF2": 0.0, "r²SCAN+rVV10": 0.0, "optB88-vdW": 0.0, "RPBE": 0.0}], "agreement": {"margin": 25.0, "all methods but RPBE": {"on_each_member's_sign": {"agree": 7, "disagree": 0, "too_close_to_tell": 16}, "on_each_pair's_order": {"agree": 95, "disagree": 16, "too_close_to_tell": 142}}, "all methods": {"on_each_member's_sign": {"agree": 0, "disagree": 0, "too_close_to_tell": 23}, "on_each_pair's_order": {"agree": 0, "disagree": 16, "too_close_to_tell": 237}}, "r²SCAN+rVV10 against rev-vdW-DF2": {"on_each_member's_sign": {"agree": 8, "disagree": 0, "too_close_to_tell": 15}, "on_each_pair's_order": {"agree": 109, "disagree": 13, "too_close_to_tell": 131}, "mean_difference": 15.2, "mean_absolute_difference_as_percent_of_the_mean_size": 70.8, "mean_absolute_difference_in_changes_between_members_as_percent_of_their_mean_size": 81.4}, "optB88-vdW against rev-vdW-DF2": {"on_each_member's_sign": {"agree": 8, "disagree": 0, "too_close_to_tell": 15}, "on_each_pair's_order": {"agree": 128, "disagree": 0, "too_close_to_tell": 125}, "mean_difference": -7.61, "mean_absolute_difference_as_percent_of_the_mean_size": 13.8, "mean_absolute_difference_in_changes_between_members_as_percent_of_their_mean_size": 15.4}, "RPBE against rev-vdW-DF2": {"on_each_member's_sign": {"agree": 0, "disagree": 0, "too_close_to_tell": 23}, "on_each_pair's_order": {"agree": 0, "disagree": 0, "too_close_to_tell": 253}, "mean_difference": -70.7, "mean_absolute_difference_as_percent_of_the_mean_size": 100.0, "mean_absolute_difference_in_changes_between_members_as_percent_of_their_mean_size": 100.0}}}]}